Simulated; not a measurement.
{"formula": "Mg3Ga2Al3", "space_group": "P6_3/mmc", "property": "Bader charges", "method": {"name": "r²SCAN, with Bader's analysis of the density", "program": "our DFT code", "known_error": "In our tests on over 100 crystals, our DFT code's and VASP's mean charges of an element differed by 0.01 e in the median, and by about 0.3 e at most, in perchlorates, where our DFT code's match a calculation with all the electrons."}, "notes": ["Sites are numbered by element in the order of the structure's list, and are given only where an element's atoms differ by 0.05 e or more.", "A Bader charge is not an oxidation state: in a salt it's usually smaller, and in an alloy it also counts how the atoms share the space.", "Our own script averages the atoms' charges, and gives any maximum of the density on a bond between two like atoms of a non-metal or metalloid to those atoms.", "Electrons between the atoms, as in an electride, count as an atom's unless the density has a maximum there."], "structure": {"cell": {"a": 5.324, "c": 12.564}, "sites": [["Mg", "2a", 0, 0, 0], ["Mg", "4f", "1/3", "2/3", 0.1302], ["Ga", "4f", "1/3", "2/3", 0.58], ["Al", "6h", 0.8368, 0.6736, 0.25]], "relaxed_in": "r²SCAN", "starting_structure": "a guess, made by putting other elements into another crystal's structure, and relaxing or resizing it with learned potentials"}, "values": {"mean_charges_e": {"Mg": 1.5, "Ga": -1.87, "Al": -0.25}, "charges_of_unlike_sites_e": {"Mg1": 1.43, "Mg2": 1.53}, "mean_basin_volumes_Å3": {"Mg": 7.8, "Ga": 34.1, "Al": 20.9}}, "ground_state": {"method": "r²SCAN", "program": "our DFT code", "energy_above_hull_meV_per_atom": 81, "magnetic_order": "none"}, "run_times": {"this_property": ["Our DFT code, r²SCAN single point with Bader charges (16 atoms, 400 k-points): 36 s on 4 vCPUs (AMD EPYC)."]}}